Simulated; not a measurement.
{"formula": "TmTcF7", "space_group": "P2_1", "property": "magnetic ordering temperature, exchange couplings and magnons", "method": {"name": "r²SCAN fit to collinear orders' energies, with a classical Monte Carlo", "program": "Our DFT code and UppASD 6.0.2", "known_error": "On insulators in our tests, it came within a quarter of the measured ordering temperature for 8 of 17, and was mostly too high."}, "notes": ["These values belong to the calculated collinear order, which may well not be the real one, and another order would have others.", "The couplings are from the energies of collinear orders, with the relaxed crystal held. 17 runs were made, in cells of up to 36 atoms. The k-meshes have 18 to 36 points.", "The model leaves out anisotropy, which can hold a collinear order against a small gain.", "The Curie–Weiss temperature is much rougher than an ordering temperature, and can have the wrong sign where couplings compete.", "A coupling's neighbours are the number of such pairs that an atom of its first site has, on average.", "With the same couplings, quantum spins S would have mean-field and Curie–Weiss temperatures (S + 1)/S times as large as these classical ones.", "The remaining notes are on the crystal's structure and ground state.", "Tm is calculated as trivalent, with its 4f electrons held in the core, so their moment and levels are left out. Its PAW file is pslibrary's, regenerated with an added f projector that was set by agreement with VASP.", "Tm's empty 4f level may really lie below the conduction band, and narrow the gap.", "r²SCAN can choose the wrong magnetic order, or give one to a crystal that really has none."], "caution": "Some of these results are doubtful; see the notes after them.", "values": {"neel_temperature_without_4f_moments_K": null, "mean_field_temperature_without_4f_moments_K": null, "curie_weiss_temperature_without_4f_moments_K": -10, "model_keeps_the_order": false, "magnon_bandwidth_meV": null, "mean_spins_with_what_they_induce_μB": {"Tc": 3.0}, "chief_couplings": [{"pair": "Tc–Tc", "distance_Å": 5.23, "neighbours": 2, "spins": "half opposed", "J_meV": -0.09}, {"pair": "Tc–Tc", "distance_Å": 5.31, "neighbours": 2, "spins": "half opposed", "J_meV": -0.18}, {"pair": "Tc–Tc", "distance_Å": 5.39, "neighbours": 2, "spins": "half opposed", "J_meV": -0.53}, {"pair": "Tc–Tc", "distance_Å": 5.58, "neighbours": 2, "spins": "opposed", "J_meV": -0.34}, {"pair": "Tc–Tc", "distance_Å": 5.81, "neighbours": 2, "spins": "opposed", "J_meV": -0.2}]}, "structure": {"cell": {"a": 5.811, "b": 5.58, "c": 8.015, "beta": 103.54}, "sites": [["Tm", "2a", 0.1528, 0, 0.1889], ["Tc", "2a", 0.3165, 0.9923, 0.7254], ["F", "2a", 0.0427, 0.2873, 0.0133], ["F", "2a", 0.1008, 0.2626, 0.7064], ["F", "2a", 0.0587, 0.764, 0.6956], ["F", "2a", 0.279, 0.9937, 0.4789], ["F", "2a", 0.3664, 0.9793, 0.9718], ["F", "2a", 0.4695, 0.2238, 0.2638], ["F", "2a", 0.4102, 0.7039, 0.2496]], "relaxed_in": "r²SCAN", "starting_structure": "a guess, made by putting other elements into another crystal's structure, and relaxing or resizing it with learned potentials"}, "ground_state": {"method": "r²SCAN", "program": "our DFT code", "energy_above_hull_meV_per_atom": 0, "magnetic_order_without_4f_moments": "antiferromagnetic"}, "notes_on_the_results": {"notes": ["They are fitted to E = −Σ J e·e over pairs of unit vectors, so a positive J favours parallel spins. There are 7 couplings, out to 8.0 Å, which take in those of longer bonds. Of the couplings, 2 are too small to tell from none, and taken as none. The fit misses the energies by 0.02 meV per spin, where those energies span 1.9 meV per spin. The 4f spins of Tm are left out, since those electrons are held in the core. So these results are for the other spins alone. In the real crystal the 4f spins couple to those, which can change the order, its temperature and its magnons, most where the other spins' own couplings are weak.", "All of one atom's couplings add up to: Tc +1.08 meV. In such a sum each counts as positive where it favours this order. In the model, parallel spins lie 1.9 meV per spin above this order, with the structure held.", "Cooled in UppASD, the model ends in a spiral or canted state, 0.07 meV per spin below this order. That gain is 11.5% of the cooled state's energy. In that state the Tc–Tc pairs at 5.39 Å that are parallel in this order have a mean cosine of −0.31, and the Tc–Tc pairs at 5.39 Å that are opposed in this order have a mean cosine of −0.31.", "In a classical Monte Carlo (UppASD) the cooled state orders at 2.1 K, against 4.7 K in mean field. Since that state isn't the collinear order that was calculated, neither of its temperatures is given as a value.", "The remaining notes are on the crystal's structure and ground state.", "Without a U, the gap in r²SCAN of a compound with moments on an open d shell can be several times too narrow."]}, "run_times": {"this_property": ["Our DFT code, r²SCAN single point, 16 runs (spin-polarised): from 10 s to 39 s (both of those: 36 atoms, 18 k-points) on 16 vCPUs, summing to 6.6 min.", "Our DFT code, r²SCAN single point (18 atoms, 36 k-points, spin-polarised): 30 s on 4 vCPUs (Intel Xeon).", "UppASD, classical Heisenberg Monte Carlo temperature scan with the model's ground state (4 spins and 20 couplings per cell, supercells of some thousands of spins): 16 s on 16 vCPUs (Intel Xeon).", "Together these used 1.9 vCPU-hours."]}}